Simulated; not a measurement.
{"reaction": "W(NH2)2Br3 + NH3 → W(NH2)3Br2 + HBr", "what": "Protolysis in the gas: the NH2 of NH3 takes the place of Br on W, and that leaves with its H.", "about": "One reaction of two uncharged molecules in the gas. The first is a precursor for atomic layer or chemical vapour deposition, a fragment of one or the product of its earlier exchanges, and the other a co-reactant, etchant, by-product or radical that it may meet. Such reactions run where doses overlap, and are only analogues of those on a surface. The reaction was listed by rule, so the same pair may react faster in another way, and its molecules may never have been made. Each is taken as a monomer, though some, such as BH3 and many of Al's, dimerise. Formulas show which atoms are joined, and no multiple bonds.", "method": {"program": "PySCF 2.15.1, in Gaussian basis sets with density fitting. Elements beyond Kr have scalar-relativistic core potentials, and lighter ones no relativity.", "search": "The learned potential OrbMol-v2 searched each molecule's shapes, conformers and spins. It sought the path from random guesses with the bonds half made, and by drawing the free molecules together, and followed each saddle down on both sides. Isomers of one complex are taken to interconvert freely.", "structures": "The lowest few forms of each molecule and the lowest path's saddles were relaxed in ωB97X-D3(BJ), in def2-TZVP with def2-SVP on C and H. So were that path's intermediates, and the reactants' complex and the deepest one where the potential binds them by over 34 kJ/mol, in one whole spin. That functional also gave the harmonic vibrations (by finite differences), the dipoles, the Mayer bond orders and the Hirshfeld charges, whose free atoms are spherical, spin-restricted Hartree–Fock ones.", "energies": "Single points on those structures in def2-TZVPD, with no counterpoise correction. ωB97M-V is the main method, and each molecule has the spin that is lowest in it. Open shells are unrestricted, and so is a singlet saddle, pair's complex or molecule with a partly filled d shell, where ωB97X-D3(BJ) finds that lower. Those states were tested for stability only in that functional, from which the others start. The d⁰ molecules of Cr, Ru and Os were tested too, unless a doubt says otherwise, but are taken as open shells only where all four functionals prefer that by 8 kJ/mol or more, since exact exchange favours it. Other singlet molecules are restricted and untested. r²SCAN has no exact exchange, and usually puts barriers too low. Spin–orbit coupling is left out, but for the levels of free O, OH and halogen atoms, which are from separate first-order PBE0 runs in our DFT code.", "CCSD(T)": "On restricted Hartree–Fock orbitals with a frozen core, in def2-TZVPP, plus MP2's change on going to def2-QZVPP. It isn't extrapolated to a complete basis. Transition metals' outer s and p shells, and the d shells of Ga to Br and In to I, are correlated in these valence bases with no counterpoise correction, which overbinds their saddles and complexes (by up to 26 kJ/mol, or 39%, in a few tests in MP2).", "thermal_terms": "Ideal gases at 1 bar, of rigid rotors with unscaled harmonic vibrations, each in one conformer. The entropy of modes under about 100 cm⁻¹ is damped by Grimme's formula. All the methods share these terms.", "rates": "Transition-state theory from the free reactants over each saddle, with Eckart's tunnelling. That is in series with their meeting, as hard spheres 5 Å across, and with the products' parting, by detailed balance with such a meeting (or for a single product, with its falling apart at kT/h). They're forward rates, in the limit of high pressure, with any complex in a steady state. An error of 10 kJ/mol changes one eightfold at 300 °C. The shared entropies' error can be tenfold too, and isn't in the spread."}, "known_errors": ["Against measurements on small molecules, ωB97M-V missed three of our five marks. Its reaction enthalpies are off by 7 kJ/mol on average (8%) in 27 cases with no transition metal, which passed, and by 20 (24%) in 14 with one, which missed. Its 16 rates of abstraction are off threefold on average, which passed. Its 12 other rates are off twentyfold, and their changes between like cases by 106%, which missed. The worst are its only two of transition metals: Ti(NMe2)4 with NH3 is ten million times too slow, for no known reason, and Fe(CO)4 with H2, which changes spin, 20,000 times too fast. Its 20 activation energies are off by 7 kJ/mol (42%), which missed. In that order CCSD(T), which lacks that Ti case, is off by 6%, 16%, elevenfold, eightfold and 21%. Four more cases have no calculated rate. Nearly all the rates are of silanes and germanes, and none is of Mo, W, Ru, Rh or Ir, nor of an exchange between centres, a silylation, an addition to an oxo or a transfer of O.", "In 47 random cases with a rate, most of them small, a separate search from other random starts gave one over ten times higher in 1 (2%), by 300,000 times, and over ten times lower in 2.", "DFT refines only the potential's lowest saddle for a stage, unless that fails. "], "molecules": {"W(NH2)2Br3": {"spin": "doublet", "reacting_bonds": ["W–Br 2.46 Å, order 0.98"], "charges_e": ["W +0.51"], "dipole_D": 1.71, "symmetry_number": 2}, "NH3": {"spin": "singlet", "reacting_bonds": ["H–N 1.01 Å, order 1.00"], "dipole_D": 1.7, "symmetry_number": 3}, "W(NH2)3Br2": {"spin": "doublet", "reacting_bonds": ["W–N 1.94 Å, order 1.28"], "charges_e": ["W +0.57"], "dipole_D": 1.99, "symmetry_number": 2}, "HBr": {"spin": "singlet", "reacting_bonds": ["H–Br 1.42 Å, order 0.99"], "dipole_D": 0.95, "symmetry_number": 1}}, "reaction_enthalpy_at_298_K_kJ_mol": {"ωB97M-V": 22.2, "PW6B95-D3(BJ)": 35.4, "PBE0-D3(BJ)": 32.5, "r²SCAN-D4": 33.3, "CCSD(T)": 27.9, "range": "13.2 kJ/mol, 44% of their mean size", "signs": "agree"}, "of_which_zero_point_kJ_mol": -8.5, "reaction_entropy_at_298_K_J_mol_K": -3.8, "ωB97M-V_reaction_free_energy_at_1_bar_kJ_mol": {"100 °C": 23.3, "200 °C": 23.0, "300 °C": 22.4, "400 °C": 21.7}, "paths": [{"whole_spin": "doublet", "tries": 324, "path": "The lowest found. A lower one may exist.", "stages": [{"saddle_between": "the reactants' complex and the products' complex, by descents in DFT", "imaginary_mode_cm-1": "519i", "enthalpy_over_the_free_reactants_at_298_K_kJ_mol": {"ωB97M-V": 4.7, "PW6B95-D3(BJ)": 13.8, "PBE0-D3(BJ)": -4.0, "r²SCAN-D4": -3.4, "range": "17.8 kJ/mol, of values near zero", "signs": "differ"}, "of_which_zero_point_kJ_mol": -6.8, "entropy_at_298_K_J_mol_K": -150.9, "parting": ["W–Br 3.88 Å, order 0.08", "H–N 1.46 Å, order 0.27"], "forming": ["W–N 2.03 Å, order 0.93", "H–Br 1.59 Å, order 0.68"], "charge_on_the_first_reactants_atoms_e": -0.08, "spin_on_them": 0.97, "structure_Å": "W 0.00 0.00 0.00; Br 2.32 -0.85 -0.20; Br -1.85 1.59 -0.43; Br -1.63 -2.96 -1.90; N -0.84 -1.34 1.00; H -0.93 -1.41 2.01; H -1.26 -2.12 0.48; N 0.73 1.35 1.16; H 1.71 1.37 1.41; H 0.25 2.23 1.33; N -0.09 -0.33 -2.00; H 0.77 -0.57 -2.50; H -0.67 0.27 -2.57; H -0.82 -1.59 -2.00"}], "lowest_complexes_found": [{"what": "the reactants' complex", "enthalpy_over_the_free_reactants_at_298_K_kJ_mol": {"ωB97M-V": -105.1, "PW6B95-D3(BJ)": -95.4, "PBE0-D3(BJ)": -98.5, "r²SCAN-D4": -93.1, "range": "12.0 kJ/mol, 12% of their mean size", "signs": "agree"}, "entropy_at_298_K_J_mol_K": -143.1, "parting": ["W–Br 2.50 Å, order 0.92", "H–N 1.02 Å, order 0.96"], "forming": ["W–N 2.28 Å, order 0.47", "H–Br 2.82 Å, order 0.00"], "charge_on_the_first_reactants_atoms_e": -0.25, "spin_on_them": 0.99}]}], "rates": {"°C": [100, 200, 300, 400], "log10_rate_constant_cm3_per_molecule_and_s": {"ωB97M-V": [-15.0, -14.7, -14.4, -14.3], "PW6B95-D3(BJ)": [-16.3, -15.7, -15.3, -15.0], "PBE0-D3(BJ)": [-14.4, -13.8, -13.7, -13.6], "r²SCAN-D4": [-14.5, -13.9, -13.7, -13.6], "range": [1.9, 1.9, 1.6, 1.4]}, "ωB97M-V_log10_chance_per_collision": [-5.7, -5.5, -5.3, -5.1], "ωB97M-V_limited_at_300_°C_by": "a saddle", "ωB97M-V_tunnelling_factor_at_the_highest_saddle": [1.0, 1.0, 1.0, 1.0]}, "doubts": ["An open 5d shell has strong spin–orbit coupling, which is left out, and can move these energies by tens of kJ/mol."], "run_times": ["search over shapes, conformers and spins, with the learned potential OrbMol-v2, 4 runs (2 to 12 atoms): 12 to 69 s each on 4 vCPUs (AMD EPYC).", "ωB97X-D3(BJ) relaxations and vibrations, and single points in four functionals, in PySCF, 2 runs (10 to 12 atoms): 2,895 to 5,583 s each on 8 vCPUs (AMD EPYC).", "ωB97X-D3(BJ) relaxations and vibrations, and single points in four functionals, in PySCF, 2 runs (2 to 4 atoms): 10 to 16 s each on 4 vCPUs (AMD EPYC).", "search for a reaction's path, with the learned potential OrbMol-v2, 2 runs (14 atoms): 537 to 777 s each on 16 vCPUs (AMD EPYC).", "ωB97X-D3(BJ) saddle search and vibrations, and single points in four functionals, in PySCF (14 atoms): 6,789 s on 16 vCPUs (AMD EPYC).", "ωB97X-D3(BJ) relaxation of a complex, its vibrations, and single points in four functionals, in PySCF (14 atoms): 1,990 s on 16 vCPUs (AMD EPYC).", "CCSD(T) in a triple-zeta basis, and MP2 in that and a quadruple-zeta one, in PySCF, 2 runs (10 to 12 atoms): 9,514 to 12,999 s each on 32 vCPUs (AMD EPYC).", "CCSD(T) in a triple-zeta basis, and MP2 in that and a quadruple-zeta one, in PySCF, 2 runs (2 to 4 atoms): 6 to 8 s each on 4 vCPUs (AMD EPYC)."]}